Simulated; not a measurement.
{"formula": "MgMnSe2", "space_group": "Pna2_1", "property": "Bader charges", "method": {"name": "r²SCAN+rVV10, with Bader's analysis of the density", "program": "our DFT code", "known_error": "In our tests on over 100 crystals, our DFT code's and VASP's mean charges of an element differed by 0.01 e in the median, and by about 0.3 e at most, in perchlorates, where our DFT code's match a calculation with all the electrons."}, "notes": ["A Bader charge is not an oxidation state: in a salt it's usually smaller, and in an alloy it also counts how the atoms share the space.", "Our own script averages the atoms' charges, and gives any maximum of the density on a bond between two like atoms of a non-metal or metalloid to those atoms.", "The remaining notes are on the crystal's structure and ground state.", "Without a U, the gap in r²SCAN+rVV10 of a compound with moments on an open d shell can be several times too narrow.", "r²SCAN+rVV10 can choose the wrong magnetic order, or give one to a crystal that really has none."], "structure": {"cell": {"a": 7.206, "b": 8.333, "c": 6.767}, "sites": [["Mg", "4a", 0.0847, 0.1244, 0], ["Mn", "4a", 0.082, 0.6255, -0.001], ["Se", "4a", 0.0801, 0.6227, 0.6258], ["Se", "4a", 0.0864, 0.1274, 0.6199]], "relaxed_in": "r²SCAN+rVV10", "starting_structure": "a guess, made by putting other elements into another crystal's structure, and relaxing or resizing it with learned potentials"}, "values": {"mean_charges_e": {"Mg": 1.65, "Mn": 1.14, "Se": -1.39}, "mean_basin_volumes_Å3": {"Mg": 6.8, "Mn": 15.2, "Se": 39.8}}, "ground_state": {"method": "r²SCAN+rVV10", "program": "our DFT code", "energy_above_hull_meV_per_atom": 28, "magnetic_order": "antiferromagnetic"}, "run_times": {"this_property": ["Our DFT code, r²SCAN+rVV10 single point with Bader charges (16 atoms, 96 k-points, spin-polarised): 84 s on 16 vCPUs (AMD EPYC)."]}}